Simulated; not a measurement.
{"formula": "Cs5AuPoO2", "space_group": "P4/mmm", "property": "orbital make-up of the electronic states", "method": {"name": "r²SCAN+rVV10, with Löwdin's projections of the states", "program": "our DFT code", "known_error": "In our tests on 61 crystals, our DFT code and VASP agreed within 0.05 eV on a centre and 1 point on a share nine times in ten, but another choice of orbitals often changes a share by 10 to 60% of itself, and typically moves a centre by 0.1 eV, or by 0.3 for an early metal's d and 0.7 for a metal's p."}, "notes": ["Our DFT code projects the states on free atoms' orbitals, made orthogonal by Löwdin's method, and our own script averages over energy, so counts and shares are approximate.", "A shell's centre is the mean energy of the middle 80% of its filled states, over all its element's atoms, and its marks are the means around their 10% and 90% points. Its count includes its share of the bonds, so a formally empty shell has one too.", "What a shell has below the lowest energy that is counted, as in the 2s bands of N, O and F, is left out, so its count can be short.", "Energies are from the valence-band top, and states are counted down to −12 eV, or −17 for Cs 5p. A shell may have gaps between its marks, so its centre is a mean and needn't be a level. Weight in a distant band can pull a mark far out, and the centre too.", "The shares of the highest filled and the lowest empty state are means over any states that are degenerate with them. Those within 0.3 eV can differ, since a flatter band nearby can outweigh that state.", "The empty d shell of Cs isn't projected on, so the other atoms' shares take in part of that weight.", "These states are calculated without spin–orbit coupling, which would split Au 5d, Cs 5p and Po 6p.", "The remaining notes are on the crystal's structure and ground state.", "Nearly all the compounds of Po from which the hull is built are copies of like elements' compounds, so a missing competing phase is likelier than usual.", "In our tests on compounds of Rh, Ir, Pd, Pt or Au with oxygen or a halogen, the gap in r²SCAN+rVV10 was typically 30 to 50% narrower than HSE06's, which may itself be too wide."], "caution": "Some of these results are doubtful; see the notes after them.", "structure": {"cell": {"a": 5.954, "c": 9.752}, "sites": [["Cs", "1a", 0, 0, 0], ["Cs", "4i", 0, 0.5, 0.2734], ["Au", "1b", 0, 0, 0.5], ["Po", "1c", 0.5, 0.5, 0], ["O", "2g", 0, 0, 0.2947]], "relaxed_in": "r²SCAN+rVV10", "starting_structure": "a guess, made by putting other elements into another crystal's structure, with its cell estimated from like compounds, by learned potentials and a fit to DFT's volumes"}, "values": {"filled_shells": {"Cs 5p": {"electrons_per_atom": 5.9, "centre_eV": -9.15, "lower_mark_eV": -9.6, "upper_mark_eV": -8.6}, "Au 5d": {"electrons_per_atom": 9.4, "centre_eV": -3.62, "lower_mark_eV": -4.6, "upper_mark_eV": -1.6}, "Po 6p": {"electrons_per_atom": 5.3, "centre_eV": -1.1, "lower_mark_eV": -1.3, "upper_mark_eV": -0.9}, "O 2p": {"electrons_per_atom": 5.3, "centre_eV": -1.83, "lower_mark_eV": -4.8, "upper_mark_eV": -0.2}}, "shares_within_0.3_eV_of_the_valence_band_top_percent": {"O 2p": 74, "Au 5d": 21, "the rest": 5}, "shares_within_0.3_eV_of_the_conduction_band_bottom_percent": {"Po 6p": 3, "O 2p": 3, "Au 5d": 1, "the rest": 93}, "shares_of_the_highest_filled_state_percent": {"O 2p": 77, "Au 5d": 19, "the rest": 4}, "shares_of_the_lowest_empty_state_percent": {"Au 5d": 4, "O 2p": 2, "the rest": 94}}, "ground_state": {"method": "r²SCAN+rVV10", "program": "our DFT code", "energy_above_hull_meV_per_atom": 0, "magnetic_order": "none"}, "notes_on_the_results": {"notes": ["The highest energy at which Cs 5p holds most of the states is −8.46 eV, and the next band begins 3.25 eV above that.", "The rest of the states lies in shells that aren't named, such as most elements' outer s, or in no orbital, as between the atoms. At the conduction-band bottom it is so large that the named shells are a poor description. Most metals' empty p shells aren't projected on, so their neighbours' counts and shares take in part of that weight."]}, "run_times": {"this_property": ["Our DFT code, r²SCAN+rVV10 single point with density of states (9 atoms, 75 k-points, 600-point k-mesh for the density of states): 26 s on 16 vCPUs (Intel Xeon)."]}}